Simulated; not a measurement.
{"formula": "BaHgP2O7", "space_group": "P-1", "property": "orbital make-up of the electronic states", "method": {"name": "r²SCAN, with Löwdin's projections of the states", "program": "our DFT code", "known_error": "In our tests on 61 crystals, our DFT code and VASP agreed within 0.05 eV on a centre and 1 point on a share nine times in ten, but another choice of orbitals often changes a share by 10 to 60% of itself, and typically moves a centre by 0.1 eV, or by 0.3 for an early metal's d and 0.7 for a metal's p."}, "notes": ["Our DFT code projects the states on free atoms' orbitals, made orthogonal by Löwdin's method, and our own script averages over energy, so counts and shares are approximate.", "A shell's centre is the mean energy of the middle 80% of its filled states, over all its element's atoms, and its marks are the means around their 10% and 90% points. Its count includes its share of the bonds, so a formally empty shell has one too.", "What a shell has below the lowest energy that is counted, as in the 2s bands of N, O and F, is left out, so its count can be short.", "Energies are from the valence-band top, and states are counted down to −12 eV, or −17 for Ba 5p and Hg 5d. A shell may have gaps between its marks, so its centre is a mean and needn't be a level. Weight in a distant band can pull a mark far out, and the centre too.", "The shares of the highest filled and the lowest empty state are means over any states that are degenerate with them. Those within 0.3 eV can differ, since a flatter band nearby can outweigh that state.", "The empty d shell of Ba is projected on for the shares, and not for the counts.", "The d shell of Ba is wide enough to take in part of the neighbours' states, so its weight in the filled states can be too high.", "These states are calculated without spin–orbit coupling, which would split Ba 5p and Hg 5d.", "The remaining notes are on the crystal's structure and ground state.", "The gap in r²SCAN is typically 20 to 30% too narrow, by our tests."], "caution": "Some of these results are doubtful; see the notes after them.", "structure": {"cell": {"a": 5.72, "b": 7.177, "c": 7.665, "alpha": 102.32, "beta": 91.25, "gamma": 91.9}, "sites": [["Ba", "2i", 0.2385, 0.2612, 0.4355], ["Hg", "2i", 0.2248, 0.1534, 0.9039], ["P", "2i", 0.2695, 0.7637, 0.2947], ["P", "2i", 0.2722, 0.6658, 0.8964], ["O", "2i", 0.0509, 0.8857, 0.3125], ["O", "2i", 0.08, 0.8053, 0.8767], ["O", "2i", 0.2357, 0.4719, 0.7772], ["O", "2i", 0.2603, 0.6288, 0.0976], ["O", "2i", 0.2702, 0.6352, 0.4268], ["O", "2i", 0.4869, 0.2396, 0.122], ["O", "2i", 0.4867, 0.8963, 0.3134]], "relaxed_in": "r²SCAN", "starting_structure": "a guess, made by putting other elements into another crystal's structure, and relaxing or resizing it with learned potentials"}, "values": {"filled_shells": {"Ba 5p": {"electrons_per_atom": 6.0, "centre_eV": -10.31, "lower_mark_eV": -10.6, "upper_mark_eV": -8.9}, "Hg 5d": {"electrons_per_atom": 9.9, "centre_eV": -4.62, "lower_mark_eV": -6.1, "upper_mark_eV": -2.2}, "P 3p": {"electrons_per_atom": 1.1, "centre_eV": -5.33, "lower_mark_eV": -9.2, "upper_mark_eV": -2.4}, "O 2p": {"electrons_per_atom": 5.1, "centre_eV": -2.96, "lower_mark_eV": -6.8, "upper_mark_eV": -0.7}}, "shares_within_0.3_eV_of_the_valence_band_top_percent": {"O 2p": 77, "Hg 5d": 19, "the rest": 3}, "shares_within_0.3_eV_of_the_conduction_band_bottom_percent": {"O 2p": 14, "P 3p": 3, "Hg 5d": 2, "Ba 5d": 1, "the rest": 81}, "shares_of_the_highest_filled_state_percent": {"O 2p": 74, "Hg 5d": 23, "the rest": 3}, "shares_of_the_lowest_empty_state_percent": {"O 2p": 12, "P 3p": 2, "Hg 5d": 2, "Ba 5d": 1, "the rest": 84}}, "ground_state": {"method": "r²SCAN", "program": "our DFT code", "energy_above_hull_meV_per_atom": 0, "magnetic_order": "none"}, "notes_on_the_results": {"notes": ["The highest energy at which Ba 5p holds most of the states is −10.21 eV, and the next band begins 0.20 eV above that.", "The rest of the states lies in shells that aren't named, such as most elements' outer s, or in no orbital, as between the atoms. At the conduction-band bottom it is so large that the named shells are a poor description. Most metals' empty p shells aren't projected on, so their neighbours' counts and shares take in part of that weight."]}, "run_times": {"this_property": ["Our DFT code, r²SCAN single point with density of states, 2 runs (22 atoms, 80 k-points, 640-point k-mesh for the density of states): 89 s to 2.7 min each on 16 vCPUs (Intel Xeon).", "Of these, the runs added for the analysis of the shells (methods run: r²SCAN) used 43 vCPU-minutes.", "Of these, the runs added for the analysis of the band edges (methods run: r²SCAN) used 24 vCPU-minutes.", "A calculation may also rest on runs that weren't added for it."]}}